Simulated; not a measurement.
{"material": "P2₁/m Ir₄Si₅(001) on Pnma Sb₂S₃(100)", "family": "metals on semiconductors and insulators", "design": {"substrate": "Sb2S3", "film": "Ir4Si5", "fit": 1}, "method": "One abrupt interface between two stoichiometric slabs in vacuum, at 0 K, with the film strained to the substrate. Indices are on the axes of each space group's standard setting. Each crystal was relaxed beforehand in r²SCAN+rVV10 in VASP. The learned potential PET-MAD ranked its faces and endings, and with D3 chose the arrangement, and but for magnetic metals and some other magnets set the film's thinning and inner displacements and each slab's far face, which DFT holds as they are. r²SCAN+rVV10 in our DFT code (PAW, 480 eV, dipole correction) relaxed up to 6 Å on each side of the interface, and the same atoms of each slab alone, for up to three pairs of endings. The values are those of the pair with the highest work of separation less the cost of its two cuts, which is the potential's less what the bare slabs gain in DFT. Band edges are those of the unstrained bulk crystals in HSE06, plus any spin–orbit shift from r²SCAN in VASP, lined up by the atoms' potentials in each slab's middle, and followed to the interface along any field there.", "check_against_measurements": {"summary": "The barriers were compared with published measurements on 249 pairs, whatever face was measured and with a pair's two barriers related by its measured gap, and were 0.45 eV off for electrons and 0.53 for holes (root mean square), with the largest misses on wide gaps. Their differences between two substrates under one metal beat predicting none, though for electrons only narrowly without the gaps of over 5 eV, but those between two metals on one substrate didn't: they were 0.44 eV off against 0.38, though 70% of those measured at 0.2 eV or more had the right sign. The works were compared with those of 62 pairs, mostly from liquid drops on ceramics or glass and then raised by 28% (the median by which the solid metals' calculated surface energies exceed their liquids' measured surface tensions), and were 0.76 J/m² too high on average, most of all on nitrides, SiC and diamond, and their differences were worse than predicting none (1.04 against 0.54 J/m²). The dipole is unchecked. Where two metals' barriers were calculated to differ by 0.65 eV or more, the measured difference was typically a third of that, so a ranking of metals is the calculation's, and may not hold in real contacts. The 25 electron barriers that were calculated at 0.6 eV or less, with 1.5 eV or more for holes, were 0.5 eV too low on average. About a fifth of the library was added after this comparison: most of its magnets, ordered alloys and semimetals, every crystal of over 24 atoms, and those with Pr, Nd or a noble gas. Eleven electron barriers with those metals, seven of them Cr's, were then 0.77 eV off, or 0.43 without Cr on BN, which was 2.2 eV too low. Three more were stopped unfinished.", "properties": {"electron barrier": {"bar": "missed, with an error in a change of substrate of 0.63 eV, against a bar of 0.40 and 1.31 for predicting no change", "least_change_taken_as_resolved": "0.65 eV"}, "hole barrier": {"bar": "missed, with an error in a change of substrate of 0.80 eV, against a bar of 0.40 and 1.71 for predicting no change", "least_change_taken_as_resolved": "0.8 eV"}}, "failed": {"a barrier's change between two metals on one substrate": "an error of 0.44 eV, against a bar of 0.40 and 0.38 for predicting no change", "work of separation": "an error in a change of 1.04 J/m², against a bar of 0.45 and 0.54 for predicting no change"}}, "known_limit": "Against measurements of liquid metals on crystals with a gap, this method's works of separation did worse than predicting no change. They are those of ideal, clean faces, and can be many times the measured ones, above all on diamond, SiC and nitrides.", "warnings": ["Nothing tests how far the two crystals would react in time, or whether this interface could be grown. Other faces, endings or oxygen contents can give very different values."], "caution": "Some of these results are doubtful; see the notes after them.", "substrate": {"formula": "Sb2S3", "space_group": "Pnma", "lattice_lengths_A": [11.443, 3.839, 11.22], "face": "(100)", "cells_in_the_ending": 1, "outer_planes_before_relaxing": "S, SbS at 0.8 Å, SbS at 1.9 Å, SbS at 2.8 Å", "on_the_relaxed_bare_face": "each element's outermost atom lies at a depth of 0.0 Å for S and 0.7 Å for Sb", "hse06_gap_eV": 1.78, "r2scan_rvv10_gap_without_spin_orbit_coupling_eV": 1.47, "spin_orbit_coupling_included": true, "bare_ionisation_energy_eV": 5.79, "bare_electron_affinity_eV": 4.0}, "film": {"formula": "Ir4Si5", "space_group": "P2_1/m", "lattice_lengths_A": [5.893, 3.611, 12.346], "face": "(001)", "cells_in_the_ending": 1, "outer_planes_before_relaxing": "Si, Si at 1.0 Å, Ir₂ at 1.6 Å, Si at 2.7 Å", "on_the_relaxed_bare_face": "each element's outermost atom lies at a depth of 0.0 Å for Si and 1.4 Å for Ir", "note": "The lattice lengths are the unstrained crystal's, and the bare levels the strained film's.", "bare_work_function_eV": 4.45}, "fit": "6 cells of Ir₄Si₅(001) on 3 of Sb₂S₃(100), with [010] along [001], in 129.2 Å² and 228 atoms; the film is strained by +3.6% and −2.3% in the plane and −0.3% along its normal", "values": {"electron_barrier_eV": 1.08, "hole_barrier_eV": 0.7, "work_of_separation_J_per_m2": 1.02, "shortest_distance_across_A": 2.1, "interface_dipole_eV": -0.64}, "standard_errors": {}, "definitions": {"electron_barrier_eV": "The substrate's conduction edge less the Fermi level.", "hole_barrier_eV": "The Fermi level less the substrate's valence edge.", "work_of_separation_J_per_m2": "The energy to part the interface into two relaxed slabs, with the film still strained.", "shortest_distance_across_A": "The shortest distance between an atom of the substrate and one of the film.", "interface_dipole_eV": "How far joining raises the film's levels against the substrate's, from where a common vacuum level puts them."}, "search": ["the learned potential PET-MAD, with D3's dispersion, relaxed 48 placings of 3 pairs of endings, and has a work of separation of 1.11 J/m² for this one", "Sb₂S₃ ends, before relaxing and in one cell of its face, in S, SbS at 0.8 Å, SbS at 1.9 Å, SbS at 2.8 Å", "Ir₄Si₅ ends, before relaxing and in one cell of its face, in Si, Si at 1.0 Å, Ir₂ at 1.6 Å, Si at 2.7 Å"], "other_endings": ["in the same DFT with Ir₄Si₅ ending in Si, Ir at 0.3 Å, Ir at 1.5 Å, Si at 1.9 Å, which ranks 0.15 J/m² behind: electron barrier 0.78 eV, hole barrier 1.00 eV, dipole +0.04 eV and work of separation 0.89 J/m², with a bare work function of 4.83 eV for Ir₄Si₅ and Si–S nearest across (its joined cell's furthest atom, of Sb, moved 2.08 Å; less sure, for a rearranged joined cell and the start of a reaction or of mixing)", "in the same DFT with Ir₄Si₅ ending in Ir, Si at 0.3 Å, Si at 1.1 Å, Si at 2.1 Å, which ranks 0.33 J/m² behind: electron barrier 0.82 eV, hole barrier 0.96 eV, dipole +0.29 eV and work of separation 0.86 J/m², with a bare work function of 5.12 eV for Ir₄Si₅ and Si–S nearest across (its joined cell's furthest atom, of Sb, moved 1.76 Å; less sure, for a rearranged joined cell)"], "bonding": "shortest distance across 2.10 Å (Si–S, the film's atom first); contacts within 1.17 times their covalent radii and 0.7 Å of both atoms' shortest: Si–S 3.9 per nm² at 2.10–2.19 Å, Si–Sb 3.9 per nm² at 2.47–2.77 Å, Ir–Sb 2.3 per nm² at 2.86–2.93 Å", "structure": {"cell_A": [[0.0, 11.22, 0.0], [-11.517, 0.0, 0.0], [0.0, 0.0, 48.0]], "symbols": "S Sb S S Sb Sb S S Sb S S Sb S S Sb Sb S S Sb S S Sb S S Sb Sb S S Sb S S Sb S S Sb Sb S S Sb S S Sb S S Sb Sb S S Sb S S Sb S S Sb Sb S S Sb S S Sb S S Sb Sb S S Sb S S Sb S S Sb Sb S S Sb S S Sb S S Sb Sb S S Sb S S Sb S S Sb Sb S S Sb S S Sb S S Sb Sb S S Sb S S Sb S S Sb Sb S S Sb S Si Ir Ir Si Si Si Ir Ir Si Si Ir Ir Si Si Ir Ir Si Si Si Ir Ir Si Si Si Ir Ir Si Si Ir Ir Si Si Ir Ir Si Si Si Ir Ir Si Si Si Ir Ir Si Si Ir Ir Si Si Ir Ir Si Si Si Ir Ir Si Si Si Ir Ir Si Si Ir Ir Si Si Ir Ir Si Si Si Ir Ir Si Si Si Ir Ir Si Si Ir Ir Si Si Ir Ir Si Si Si Ir Ir Si Si Si Ir Ir Si Si Ir Ir Si Si Ir Ir Si Si", "substrate_atoms": 120, "positions_from_the_learned_potential_A": [[-6.73, 2.08, 6.7], [-4.81, 0.43, 7.39], [-4.81, 4.95, 7.44], [-6.72, 9.77, 8.52], [-6.73, 3.83, 8.63], [-4.8, 7.6, 9.38], [-4.8, 1.31, 9.66], [-6.72, 6.25, 10.41], [-6.73, 10.8, 10.75], [-4.8, 9.02, 11.43], [-6.72, 3.47, 12.43], [-4.8, 5.22, 13.09], [-4.8, 0.68, 13.36], [-6.72, 6.98, 14.21], [-6.72, 1.95, 14.45], [-4.8, 9.27, 15.11], [-4.8, 4.24, 15.35], [-6.72, 10.54, 16.2], [-6.72, 6.0, 16.47], [-4.8, 7.75, 17.12], [-6.72, 2.14, 18.15], [-4.8, 0.39, 18.81], [-4.8, 4.93, 19.08], [-6.72, 9.85, 19.93], [-6.72, 3.66, 20.17], [-4.8, 7.56, 20.83], [-4.8, 1.37, 21.07], [-6.72, 6.29, 21.92], [-6.72, 10.83, 22.19], [-4.8, 9.08, 22.85], [-6.88, 3.38, 23.79], [-4.79, 5.48, 24.5], [-4.81, 0.63, 24.87], [-6.56, 6.83, 25.67], [-6.58, 2.12, 25.87], [-4.9, 8.53, 26.44], [-4.72, 3.95, 26.5], [-7.04, 10.82, 28.2], [-6.37, 4.98, 29.03], [-4.6, 7.73, 28.76], [-2.89, 2.08, 6.7], [-0.97, 0.43, 7.39], [-0.97, 4.95, 7.44], [-2.88, 9.77, 8.52], [-2.89, 3.83, 8.63], [-0.96, 7.6, 9.38], [-0.96, 1.31, 9.66], [-2.88, 6.25, 10.41], [-2.89, 10.8, 10.75], [-0.97, 9.02, 11.43], [-2.88, 3.47, 12.43], [-0.96, 5.22, 13.09], [-0.96, 0.68, 13.36], [-2.88, 6.98, 14.21], [-2.88, 1.95, 14.45], [-0.96, 9.27, 15.11], [-0.96, 4.24, 15.35], [-2.88, 10.54, 16.2], [-2.88, 6.0, 16.47], [-0.96, 7.75, 17.12], [-2.88, 2.14, 18.15], [-0.96, 0.39, 18.81], [-0.96, 4.93, 19.08], [-2.88, 9.85, 19.93], [-2.88, 3.66, 20.17], [-0.96, 7.56, 20.83], [-0.96, 1.37, 21.07], [-2.88, 6.29, 21.92], [-2.88, 10.83, 22.19], [-0.96, 9.08, 22.85], [-2.66, 3.3, 23.72], [-0.92, 5.08, 24.52], [-0.83, 0.52, 24.94], [-3.12, 7.02, 25.65], [-2.99, 2.1, 25.81], [-0.88, 9.75, 26.52], [-0.94, 4.05, 26.76], [-2.55, 10.77, 28.08], [-3.01, 4.45, 29.23], [-1.07, 7.3, 28.35], [-10.57, 2.08, 6.7], [-8.65, 0.43, 7.39], [-8.65, 4.95, 7.44], [-10.56, 9.77, 8.52], [-10.56, 3.83, 8.63], [-8.64, 7.6, 9.38], [-8.64, 1.31, 9.66], [-10.56, 6.25, 10.41], [-10.57, 10.8, 10.75], [-8.64, 9.02, 11.43], [-10.56, 3.47, 12.43], [-8.64, 5.22, 13.09], [-8.64, 0.68, 13.36], [-10.56, 6.98, 14.21], [-10.56, 1.95, 14.45], [-8.64, 9.27, 15.11], [-8.64, 4.24, 15.35], [-10.56, 10.54, 16.2], [-10.56, 6.0, 16.47], [-8.64, 7.75, 17.12], [-10.56, 2.14, 18.15], [-8.64, 0.39, 18.81], [-8.64, 4.93, 19.08], [-10.56, 9.85, 19.93], [-10.56, 3.66, 20.17], [-8.64, 7.56, 20.83], [-8.64, 1.37, 21.07], [-10.56, 6.29, 21.92], [-10.56, 10.83, 22.19], [-8.64, 9.08, 22.85], [-10.55, 3.39, 23.89], [-8.66, 5.13, 24.57], [-8.68, 0.59, 25.0], [-10.6, 6.81, 25.72], [-10.53, 2.07, 26.09], [-8.68, 9.77, 26.62], [-8.67, 4.05, 26.8], [-10.58, 10.59, 27.97], [-10.59, 5.76, 27.93], [-8.64, 7.44, 28.2], [-6.77, 10.6, 41.3], [-2.38, 8.73, 40.98], [-4.79, 10.6, 39.93], [-6.26, 8.73, 39.59], [-3.17, 8.73, 38.81], [-5.81, 10.59, 37.82], [-7.05, 8.72, 37.25], [-3.54, 10.6, 37.22], [-4.76, 8.73, 36.17], [-1.95, 10.6, 35.36], [-6.48, 8.72, 34.48], [-4.21, 10.61, 34.5], [-2.99, 8.73, 33.62], [-5.93, 10.53, 32.77], [-7.11, 8.65, 31.69], [-3.73, 10.37, 31.76], [-4.93, 8.64, 30.71], [-2.07, 10.51, 30.14], [-1.01, 10.6, 41.3], [-8.14, 8.73, 40.98], [-10.55, 10.6, 39.93], [-0.5, 8.73, 39.59], [-8.92, 8.73, 38.81], [-0.05, 10.59, 37.82], [-1.29, 8.72, 37.25], [-9.29, 10.6, 37.22], [-10.52, 8.73, 36.17], [-7.65, 10.61, 35.39], [-0.73, 8.71, 34.49], [-9.91, 10.59, 34.55], [-8.73, 8.7, 33.61], [-11.51, 10.57, 32.85], [-1.3, 8.9, 31.74], [-9.27, 10.59, 31.82], [-10.52, 8.73, 31.22], [-7.55, 10.56, 30.26], [-6.77, 3.12, 41.3], [-2.38, 1.25, 40.98], [-4.79, 3.12, 39.93], [-6.26, 1.25, 39.59], [-3.17, 1.25, 38.81], [-5.81, 3.11, 37.82], [-7.05, 1.24, 37.25], [-3.54, 3.12, 37.22], [-4.76, 1.25, 36.17], [-1.96, 3.12, 35.36], [-6.47, 1.27, 34.47], [-4.2, 3.13, 34.46], [-2.98, 1.23, 33.59], [-5.91, 3.17, 32.71], [-7.06, 1.24, 31.72], [-3.57, 3.08, 31.73], [-4.77, 1.14, 31.23], [-1.59, 2.78, 30.35], [-1.01, 3.12, 41.3], [-8.14, 1.25, 40.98], [-10.55, 3.12, 39.93], [-0.5, 1.25, 39.59], [-8.92, 1.25, 38.81], [-0.05, 3.11, 37.82], [-1.29, 1.24, 37.25], [-9.29, 3.12, 37.22], [-10.52, 1.25, 36.17], [-7.71, 3.12, 35.36], [-0.72, 1.26, 34.47], [-9.96, 3.1, 34.47], [-8.72, 1.25, 33.57], [-0.18, 3.08, 32.75], [-1.33, 0.99, 31.72], [-9.43, 3.16, 31.72], [-10.53, 1.19, 31.18], [-7.55, 3.09, 30.34], [-6.77, 6.86, 41.3], [-2.38, 4.99, 40.98], [-4.79, 6.86, 39.93], [-6.26, 4.99, 39.59], [-3.17, 4.99, 38.81], [-5.81, 6.85, 37.82], [-7.05, 4.98, 37.25], [-3.54, 6.86, 37.22], [-4.76, 4.99, 36.17], [-1.94, 6.84, 35.37], [-6.5, 4.99, 34.48], [-4.2, 6.83, 34.54], [-2.98, 5.0, 33.55], [-5.8, 6.93, 32.78], [-7.09, 5.12, 31.77], [-3.54, 7.01, 31.84], [-4.76, 5.08, 31.22], [-1.7, 7.06, 30.34], [-1.01, 6.86, 41.3], [-8.14, 4.99, 40.98], [-10.55, 6.86, 39.93], [-0.5, 4.99, 39.59], [-8.92, 4.99, 38.81], [-0.05, 6.85, 37.82], [-1.29, 4.98, 37.25], [-9.29, 6.86, 37.22], [-10.52, 4.99, 36.17], [-7.72, 6.85, 35.37], [-0.73, 4.97, 34.41], [-9.99, 6.84, 34.53], [-8.75, 4.98, 33.59], [-0.2, 6.87, 32.74], [-1.41, 4.99, 31.58], [-9.45, 6.76, 31.84], [-10.64, 4.98, 30.97], [-7.9, 7.05, 30.14]], "relaxed_positions_A": [[-6.73, 2.08, 6.7], [-4.81, 0.43, 7.39], [-4.81, 4.95, 7.44], [-6.72, 9.77, 8.52], [-6.73, 3.83, 8.63], [-4.8, 7.6, 9.38], [-4.8, 1.31, 9.66], [-6.72, 6.25, 10.41], [-6.73, 10.8, 10.75], [-4.8, 9.02, 11.43], [-6.72, 3.47, 12.43], [-4.8, 5.22, 13.09], [-4.8, 0.68, 13.36], [-6.72, 6.98, 14.21], [-6.72, 1.95, 14.45], [-4.8, 9.27, 15.11], [-4.8, 4.24, 15.35], [-6.72, 10.54, 16.2], [-6.72, 6.0, 16.47], [-4.8, 7.75, 17.12], [-6.72, 2.14, 18.15], [-4.8, 0.39, 18.81], [-4.8, 4.93, 19.08], [-6.72, 9.85, 19.93], [-6.72, 3.66, 20.17], [-4.8, 7.56, 20.83], [-4.8, 1.37, 21.07], [-6.72, 6.29, 21.92], [-6.72, 10.83, 22.19], [-4.8, 9.08, 22.85], [-6.82, 3.45, 23.82], [-4.78, 5.52, 24.54], [-4.82, 0.66, 24.91], [-6.56, 6.84, 25.76], [-6.59, 2.16, 25.9], [-4.89, 8.55, 26.48], [-4.68, 4.0, 26.56], [-7.07, 10.84, 28.22], [-6.48, 4.99, 29.03], [-4.63, 7.74, 28.84], [-2.89, 2.08, 6.7], [-0.97, 0.43, 7.39], [-0.97, 4.95, 7.44], [-2.88, 9.77, 8.52], [-2.89, 3.83, 8.63], [-0.96, 7.6, 9.38], [-0.96, 1.31, 9.66], [-2.88, 6.25, 10.41], [-2.89, 10.8, 10.75], [-0.97, 9.02, 11.43], [-2.88, 3.47, 12.43], [-0.96, 5.22, 13.09], [-0.96, 0.68, 13.36], [-2.88, 6.98, 14.21], [-2.88, 1.95, 14.45], [-0.96, 9.27, 15.11], [-0.96, 4.24, 15.35], [-2.88, 10.54, 16.2], [-2.88, 6.0, 16.47], [-0.96, 7.75, 17.12], [-2.88, 2.14, 18.15], [-0.96, 0.39, 18.81], [-0.96, 4.93, 19.08], [-2.88, 9.85, 19.93], [-2.88, 3.66, 20.17], [-0.96, 7.56, 20.83], [-0.96, 1.37, 21.07], [-2.88, 6.29, 21.92], [-2.88, 10.83, 22.19], [-0.96, 9.08, 22.85], [-2.7, 3.36, 23.74], [-0.91, 5.1, 24.47], [-0.83, 0.55, 24.92], [-3.1, 7.11, 25.63], [-2.99, 2.12, 25.83], [-0.91, 9.78, 26.52], [-0.94, 4.13, 26.74], [-2.58, 10.76, 28.12], [-3.01, 4.5, 29.23], [-1.11, 7.29, 28.34], [-10.57, 2.08, 6.7], [-8.65, 0.43, 7.39], [-8.65, 4.95, 7.44], [-10.56, 9.77, 8.52], [-10.56, 3.83, 8.63], [-8.64, 7.6, 9.38], [-8.64, 1.31, 9.66], [-10.56, 6.25, 10.41], [-10.57, 10.8, 10.75], [-8.64, 9.02, 11.43], [-10.56, 3.47, 12.43], [-8.64, 5.22, 13.09], [-8.64, 0.68, 13.36], [-10.56, 6.98, 14.21], [-10.56, 1.95, 14.45], [-8.64, 9.27, 15.11], [-8.64, 4.24, 15.35], [-10.56, 10.54, 16.2], [-10.56, 6.0, 16.47], [-8.64, 7.75, 17.12], [-10.56, 2.14, 18.15], [-8.64, 0.39, 18.81], [-8.64, 4.93, 19.08], [-10.56, 9.85, 19.93], [-10.56, 3.66, 20.17], [-8.64, 7.56, 20.83], [-8.64, 1.37, 21.07], [-10.56, 6.29, 21.92], [-10.56, 10.83, 22.19], [-8.64, 9.08, 22.85], [-10.55, 3.4, 23.88], [-8.66, 5.17, 24.52], [-8.66, 0.65, 24.99], [-10.58, 6.88, 25.69], [-10.53, 2.08, 26.07], [-8.7, 9.78, 26.63], [-8.68, 4.13, 26.75], [-10.6, 10.62, 27.94], [-10.59, 5.78, 27.88], [-8.67, 7.55, 28.24], [-6.76, 10.59, 41.32], [-2.36, 8.72, 41.0], [-4.78, 10.58, 39.95], [-6.24, 8.71, 39.61], [-3.15, 8.72, 38.83], [-5.79, 10.58, 37.84], [-7.04, 8.71, 37.27], [-3.52, 10.59, 37.24], [-4.75, 8.72, 36.19], [-1.94, 10.59, 35.38], [-6.47, 8.72, 34.49], [-4.19, 10.6, 34.51], [-2.99, 8.72, 33.62], [-5.89, 10.54, 32.8], [-7.08, 8.67, 31.72], [-3.71, 10.49, 31.76], [-4.87, 8.69, 30.8], [-2.03, 10.52, 30.18], [-1.0, 10.59, 41.32], [-8.12, 8.72, 41.0], [-10.53, 10.58, 39.95], [-0.48, 8.71, 39.61], [-8.91, 8.72, 38.83], [-0.04, 10.58, 37.84], [-1.28, 8.71, 37.27], [-9.28, 10.59, 37.24], [-10.51, 8.72, 36.19], [-7.67, 10.6, 35.39], [-0.74, 8.7, 34.51], [-9.91, 10.59, 34.53], [-8.71, 8.71, 33.61], [-11.55, 10.56, 32.85], [-1.32, 8.83, 31.74], [-9.34, 10.56, 31.8], [-10.57, 8.73, 31.15], [-7.57, 10.56, 30.29], [-6.76, 3.11, 41.32], [-2.36, 1.24, 41.0], [-4.78, 3.1, 39.95], [-6.24, 1.23, 39.61], [-3.15, 1.24, 38.83], [-5.79, 3.1, 37.84], [-7.04, 1.23, 37.27], [-3.52, 3.11, 37.24], [-4.75, 1.24, 36.19], [-1.95, 3.11, 35.37], [-6.47, 1.26, 34.5], [-4.18, 3.13, 34.46], [-2.96, 1.23, 33.59], [-5.88, 3.14, 32.76], [-7.06, 1.22, 31.73], [-3.59, 3.08, 31.72], [-4.81, 1.19, 31.16], [-1.56, 2.83, 30.32], [-1.0, 3.11, 41.32], [-8.12, 1.24, 41.0], [-10.53, 3.1, 39.95], [-0.48, 1.23, 39.61], [-8.91, 1.24, 38.83], [-0.04, 3.1, 37.84], [-1.28, 1.23, 37.27], [-9.28, 3.11, 37.24], [-10.51, 1.24, 36.19], [-7.7, 3.11, 35.38], [-0.72, 1.25, 34.5], [-9.94, 3.1, 34.48], [-8.7, 1.23, 33.6], [-0.15, 3.09, 32.78], [-1.32, 1.06, 31.73], [-9.44, 3.11, 31.74], [-10.55, 1.18, 31.14], [-7.6, 3.05, 30.33], [-6.76, 6.85, 41.32], [-2.36, 4.98, 41.0], [-4.78, 6.84, 39.95], [-6.24, 4.97, 39.61], [-3.15, 4.98, 38.83], [-5.79, 6.84, 37.84], [-7.04, 4.97, 37.27], [-3.52, 6.85, 37.24], [-4.75, 4.98, 36.19], [-1.95, 6.83, 35.39], [-6.48, 4.98, 34.51], [-4.21, 6.83, 34.53], [-2.95, 4.98, 33.57], [-5.81, 6.9, 32.76], [-7.12, 5.04, 31.82], [-3.56, 6.89, 31.82], [-4.84, 5.01, 31.17], [-1.69, 7.01, 30.34], [-1.0, 6.85, 41.32], [-8.12, 4.98, 41.0], [-10.53, 6.84, 39.95], [-0.48, 4.97, 39.61], [-8.91, 4.98, 38.83], [-0.04, 6.84, 37.84], [-1.28, 4.97, 37.27], [-9.28, 6.85, 37.24], [-10.51, 4.98, 36.19], [-7.71, 6.85, 35.37], [-0.72, 4.97, 34.46], [-9.96, 6.85, 34.52], [-8.74, 4.98, 33.63], [-0.17, 6.85, 32.79], [-1.38, 4.97, 31.61], [-9.46, 6.81, 31.84], [-10.6, 4.97, 31.0], [-7.89, 7.1, 30.16]], "largest_force_eV_per_A": 0.035}, "notes_on_the_results": {"warnings": ["The joined cell has rearranged, moving an atom of Sb in Sb₂S₃ by 2.0 Å, and another search could end elsewhere.", "The crystals have begun to react or mix, and the values include that. These atoms have lost at least half of their shortest bonds to their own crystal, and are bonded to the other: 3 S of Sb₂S₃ (from Sb to Si) and 2 Sb of Sb₂S₃ (from S to Si)."]}, "run_times": ["structure search with the learned potential PET-MAD and D3 (228 atoms): 1,024 s on 16 vCPUs (AMD EPYC).", "r²SCAN+rVV10 potentials and edges of a bulk crystal in our DFT code (20 atoms): 6 s on 16 vCPUs (AMD EPYC).", "HSE06 band edges of a bulk crystal in our DFT code (20 atoms): 18 s on 16 vCPUs (AMD EPYC).", "r²SCAN+rVV10 relaxation of a slab in our DFT code, 7 runs (108 to 228 atoms): 106 to 3,798 s each on 16 vCPUs (AMD EPYC, Intel Xeon).", "r²SCAN+rVV10 single point of a slab in our DFT code, 3 runs (228 atoms): 391 to 713 s each on 60 vCPUs (Intel Xeon).", "r²SCAN+rVV10 single point of a slab in our DFT code, 4 runs (108 to 120 atoms): 141 to 509 s each on 16 vCPUs (AMD EPYC)."]}